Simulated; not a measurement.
{"material": "Pm-3m Sr₃BiN(100) on Pbca HfO₂(010)", "family": "junctions of semiconductors and insulators", "design": {"substrate": "HfO2 Pbca", "film": "Sr3BiN", "fit": 1}, "method": "One abrupt interface between two stoichiometric slabs in vacuum, at 0 K, with the film strained to the substrate. Indices are on the axes of each space group's standard setting. Each crystal was relaxed beforehand in r²SCAN+rVV10 in VASP. The learned potential PET-MAD ranked its faces and endings, and with D3 chose the arrangement, and but for magnetic metals and some other magnets set the film's thinning and inner displacements and each slab's far face, which DFT holds as they are. r²SCAN+rVV10 in our DFT code (PAW, 480 eV, dipole correction) relaxed up to 6 Å on each side of the interface, and the same atoms of each slab alone, for up to three pairs of endings. The values are those of the pair with the highest work of separation less the cost of its two cuts, which is the potential's less what the bare slabs gain in DFT. That pair's bare substrate is then looked up in a table, made once beforehand, of the slabs that this library's calculations relaxed for the same cut of that face. The lowest in the same cell and on the same k-mesh is taken, unless one on another mesh, or in a smaller cell that tiles this one, is clearly lower. Any with more paired anions is passed over. The table's slab is run as it stands, in this cell and on this k-mesh, and here it's 0.12 J/m² lower than the search's own. So the work of separation, the substrate's bare levels and the dipole are that slab's. The bare film is the search's own, and may not be its lowest. The field that carries the joined cell's band edges to the interface is still fitted with the search's own slab. Band edges are those of the unstrained bulk crystals in HSE06, plus any spin–orbit shift, lined up by the atoms' potentials in each slab's middle, and followed to the interface along any field there. The spin–orbit shifts of Sr₃BiN are HSE06's own, on that build. They're how far the whole zone's edges move, against the mean potential, when the coupling is turned on. The spin–orbit shifts of HfO₂ are from r²SCAN in VASP.", "check_against_measurements": {"summary": "The valence offsets were compared with published measurements on 103 pairs, whatever face was measured, and the conduction offsets on 40, many of them derived from measured gaps. They were 0.91 and 0.93 eV off (root mean square). Half of the valence offsets were within 0.38 eV, but 19 missed by over 1 eV, and the worst by 3.9 eV. Sorted afterwards, those with a face that is said to be made neutral by a partly filled plane, or with a warning of a field, did no better than predicting no change, and those with a gap of over 6 eV were about 1.2 eV off. The work and the dipole are unchecked. About a fifth of the library was added after this comparison: most of its magnets, ordered alloys and semimetals, every crystal of over 24 atoms, and those with Pr, Nd or a noble gas.", "properties": {"valence offset": {"bar": "missed, with a mean error in a change of 0.92 eV, against a bar of 0.35 and 1.76 for predicting no change", "least_change_taken_as_resolved": "0.95 eV"}, "conduction offset": {"bar": "missed, with a mean error in a change of 0.70 eV, against a bar of 0.35 and 1.42 for predicting no change", "least_change_taken_as_resolved": "0.95 eV"}}}, "warnings": ["Nothing tests how far the two crystals would react in time, or whether this interface could be grown. Other faces, endings or oxygen contents can give very different values."], "caution": "Some of these results are doubtful; see the notes after them.", "substrate": {"formula": "HfO2", "space_group": "Pbca", "lattice_lengths_A": [5.037, 9.968, 5.214], "face": "(010)", "cells_in_the_ending": 1, "outer_planes_before_relaxing": "O₂, Hf₂ at 0.9 Å, O₂ at 1.8 Å, O₂ at 2.3 Å", "on_the_relaxed_bare_face": "each element's outermost atom lies at a depth of 0.0 Å for O and 1.1 Å for Hf", "hse06_gap_eV": 5.99, "r2scan_rvv10_gap_without_spin_orbit_coupling_eV": 4.88, "spin_orbit_coupling_included": true, "bare_ionisation_energy_eV": 9.22, "bare_electron_affinity_eV": 3.23}, "film": {"formula": "Sr3BiN", "space_group": "Pm-3m", "lattice_lengths_A": [5.209, 5.209, 5.209], "face": "(100)", "cells_in_the_ending": 2, "outer_planes_before_relaxing": "Sr₂N, Sr₂Bi₂ at 2.6 Å", "on_the_relaxed_bare_face": "each element's outermost atom lies at a depth of 0.0 Å for Sr, 0.1 Å for N and 2.4 Å for Bi", "note": "The lattice lengths are the unstrained crystal's, and the bare levels the strained film's.", "hse06_gap_eV": 0.58, "r2scan_rvv10_gap_without_spin_orbit_coupling_eV": 0.55, "spin_orbit_coupling_included": true, "bare_ionisation_energy_eV": 1.97, "bare_electron_affinity_eV": 1.39}, "fit": "2 cells of Sr₃BiN(100) on 2 of HfO₂(010), with [001] along [001], in 52.5 Å² and 146 atoms; the film is strained by +0.1% and −3.3% in the plane and +1.0% along its normal", "values": {"valence_offset_eV": 4.1, "conduction_offset_eV": -1.31, "work_of_separation_J_per_m2": 1.63, "shortest_distance_across_A": 1.94, "interface_dipole_eV": -3.15, "alignment": "straddling (type I), with the lower conduction edge in Sr₃BiN and the higher valence edge in Sr₃BiN"}, "standard_errors": {}, "definitions": {"valence_offset_eV": "The film's valence edge less the substrate's.", "conduction_offset_eV": "The film's conduction edge less the substrate's.", "work_of_separation_J_per_m2": "The energy to part the interface into two relaxed slabs, with the film still strained.", "shortest_distance_across_A": "The shortest distance between an atom of the substrate and one of the film.", "interface_dipole_eV": "How far joining raises the film's levels against the substrate's, from where a common vacuum level puts them."}, "search": ["the learned potential PET-MAD, with D3's dispersion, relaxed 32 placings, and has a work of separation of 1.79 J/m² for this one, against its own bare slabs", "HfO₂ ends, before relaxing and in one cell of its face, in O₂, Hf₂ at 0.9 Å, O₂ at 1.8 Å, O₂ at 2.3 Å", "Sr₃BiN(100) is made neutral by a partly filled outer plane, and ends, before relaxing and in 2 cells of its face, in Sr₂N, Sr₂Bi₂ at 2.6 Å"], "other_endings": [], "bonding": "shortest distance across 1.94 Å (N–Hf, the film's atom first); contacts within 1.17 times their covalent radii and 0.7 Å of both atoms' shortest: N–Hf 1.9 per nm² at 1.94 Å, Sr–O 7.6 per nm² at 2.31–2.60 Å", "structure": {"cell_A": [[0.0, 5.214, 0.0], [-10.074, 0.0, 0.0], [0.0, 0.0, 60.48]], "symbols": "O O Hf Hf O O O O Hf Hf O O O O Hf Hf O O O O Hf Hf O O O O Hf Hf O O O O Hf Hf O O O O Hf Hf O O O O Hf Hf O O O O Hf Hf O O O O Hf Hf O O O O Hf Hf O O O O Hf Hf O O O O Hf Hf O O O O Hf Hf O O O O Hf Hf O O O O Hf Hf O O Sr Sr N Sr Bi Sr Bi Sr Sr N Sr Sr N Sr Bi Sr Bi Sr Sr N Sr Sr N Sr Bi Sr Bi Sr Sr N Sr Sr N Sr Bi Sr Bi Sr Sr N Sr Sr N Sr Bi Sr Bi Sr Sr N", "substrate_atoms": 96, "positions_from_the_learned_potential_A": [[-0.46, 4.41, 6.67], [-2.98, 3.42, 6.66], [-1.35, 2.94, 7.67], [-3.86, 4.88, 7.67], [-2.55, 1.2, 8.48], [-5.07, 1.41, 8.48], [-2.48, 3.92, 9.09], [-10.04, 3.9, 9.09], [-3.77, 2.38, 9.93], [-1.25, 0.23, 9.93], [-4.4, 0.66, 10.87], [-1.88, 1.95, 10.87], [-1.86, 4.57, 11.69], [-4.38, 3.25, 11.69], [-1.23, 2.79, 12.63], [-3.75, 5.03, 12.63], [-0.01, 1.24, 13.54], [-2.53, 1.36, 13.54], [-5.02, 3.97, 14.01], [-2.51, 3.85, 14.01], [-3.81, 2.42, 14.92], [-1.29, 0.18, 14.92], [-3.18, 0.64, 15.86], [-0.66, 1.96, 15.86], [-0.66, 4.57, 16.68], [-3.18, 3.25, 16.68], [-1.29, 2.79, 17.61], [-3.81, 5.03, 17.61], [-2.51, 1.24, 18.53], [-5.02, 1.36, 18.53], [-2.53, 3.97, 18.99], [-0.01, 3.85, 18.99], [-3.75, 2.42, 19.91], [-1.23, 0.18, 19.91], [-4.37, 0.64, 20.83], [-1.86, 1.95, 20.88], [-1.85, 4.53, 21.69], [-4.4, 3.29, 21.67], [-1.25, 2.79, 22.67], [-3.68, 5.04, 22.57], [-0.02, 1.24, 23.59], [-2.57, 1.37, 23.42], [-5.01, 4.03, 24.04], [-2.5, 3.9, 24.18], [-3.86, 2.36, 24.7], [-1.3, 0.14, 25.43], [-2.74, 1.41, 26.01], [-0.08, 1.78, 26.19], [-5.5, 4.41, 6.67], [-8.02, 3.42, 6.66], [-6.38, 2.94, 7.67], [-8.9, 4.88, 7.67], [-7.59, 1.2, 8.48], [-0.03, 1.41, 8.48], [-7.52, 3.92, 9.09], [-5.0, 3.9, 9.09], [-8.8, 2.38, 9.93], [-6.28, 0.23, 9.93], [-9.44, 0.66, 10.87], [-6.92, 1.95, 10.87], [-6.9, 4.57, 11.69], [-9.42, 3.25, 11.69], [-6.27, 2.79, 12.63], [-8.79, 5.03, 12.63], [-5.05, 1.24, 13.54], [-7.57, 1.36, 13.54], [-10.06, 3.97, 14.01], [-7.54, 3.85, 14.01], [-8.84, 2.42, 14.92], [-6.33, 0.18, 14.92], [-8.22, 0.64, 15.86], [-5.7, 1.96, 15.86], [-5.7, 4.57, 16.68], [-8.22, 3.25, 16.68], [-6.33, 2.79, 17.61], [-8.84, 5.03, 17.61], [-7.54, 1.24, 18.53], [-10.06, 1.36, 18.53], [-7.57, 3.97, 18.99], [-5.05, 3.85, 18.99], [-8.79, 2.42, 19.91], [-6.27, 0.18, 19.91], [-9.44, 0.64, 20.88], [-6.89, 1.98, 20.82], [-6.96, 4.59, 21.66], [-9.43, 3.22, 21.71], [-6.3, 2.85, 22.53], [-8.87, 4.98, 22.63], [-5.06, 1.31, 23.34], [-7.56, 1.32, 23.39], [-10.06, 3.94, 24.12], [-7.53, 3.8, 24.06], [-8.86, 2.29, 24.78], [-6.3, 0.32, 24.71], [-7.85, 0.79, 25.86], [-5.33, 1.6, 25.85], [-3.98, 5.03, 53.76], [-6.83, 2.42, 53.82], [-6.19, 5.03, 53.76], [-6.56, 5.03, 51.3], [-3.73, 2.42, 51.39], [-1.02, 5.03, 51.2], [-8.82, 2.42, 51.03], [-3.77, 5.03, 48.76], [-6.24, 2.43, 48.66], [-6.25, 5.03, 48.58], [-8.76, 5.03, 48.54], [-1.25, 2.43, 48.65], [-1.23, 5.03, 48.73], [-6.26, 5.03, 46.02], [-3.74, 2.43, 46.02], [-1.22, 5.03, 46.02], [-8.78, 2.43, 46.02], [-3.74, 5.03, 43.39], [-6.26, 2.43, 43.39], [-6.26, 5.03, 43.39], [-8.78, 5.03, 43.39], [-1.22, 2.43, 43.39], [-1.22, 5.03, 43.39], [-6.26, 5.03, 40.76], [-3.74, 2.43, 40.76], [-1.22, 5.03, 40.76], [-8.78, 2.43, 40.76], [-3.74, 5.03, 38.13], [-6.26, 2.43, 38.13], [-6.26, 5.03, 38.13], [-8.78, 5.03, 38.13], [-1.22, 2.43, 38.13], [-1.22, 5.03, 38.13], [-6.26, 5.03, 35.5], [-3.74, 2.43, 35.5], [-1.22, 5.03, 35.5], [-8.78, 2.43, 35.5], [-3.73, 5.04, 32.99], [-6.3, 2.43, 32.86], [-6.26, 5.04, 32.81], [-8.79, 5.05, 32.74], [-1.2, 2.42, 32.87], [-1.22, 5.03, 32.89], [-6.04, 5.05, 30.31], [-3.76, 2.42, 30.58], [-1.46, 4.98, 30.24], [-8.81, 2.5, 30.29], [-8.94, 0.18, 27.75], [-1.71, 2.43, 27.8], [-1.12, 4.7, 27.28]], "relaxed_positions_A": [[-0.46, 4.41, 6.67], [-2.98, 3.42, 6.66], [-1.35, 2.94, 7.67], [-3.86, 4.88, 7.67], [-2.55, 1.2, 8.48], [-5.07, 1.41, 8.48], [-2.48, 3.92, 9.09], [-10.04, 3.9, 9.09], [-3.77, 2.38, 9.93], [-1.25, 0.23, 9.93], [-4.4, 0.66, 10.87], [-1.88, 1.95, 10.87], [-1.86, 4.57, 11.69], [-4.38, 3.25, 11.69], [-1.23, 2.79, 12.63], [-3.75, 5.03, 12.63], [-0.01, 1.24, 13.54], [-2.53, 1.36, 13.54], [-5.02, 3.97, 14.01], [-2.51, 3.85, 14.01], [-3.81, 2.42, 14.92], [-1.29, 0.18, 14.92], [-3.18, 0.64, 15.86], [-0.66, 1.96, 15.86], [-0.66, 4.57, 16.68], [-3.18, 3.25, 16.68], [-1.29, 2.79, 17.61], [-3.81, 5.03, 17.61], [-2.51, 1.24, 18.53], [-5.02, 1.36, 18.53], [-2.53, 3.97, 18.99], [-0.01, 3.85, 18.99], [-3.75, 2.42, 19.91], [-1.23, 0.18, 19.91], [-4.35, 0.63, 20.81], [-1.84, 1.96, 20.85], [-1.84, 4.54, 21.68], [-4.39, 3.28, 21.66], [-1.25, 2.79, 22.67], [-3.68, 5.04, 22.57], [-0.01, 1.25, 23.55], [-2.57, 1.38, 23.38], [-5.02, 4.04, 24.01], [-2.51, 3.9, 24.13], [-3.85, 2.35, 24.69], [-1.29, 0.12, 25.43], [-2.78, 1.36, 25.99], [-0.12, 1.76, 26.16], [-5.5, 4.41, 6.67], [-8.02, 3.42, 6.66], [-6.38, 2.94, 7.67], [-8.9, 4.88, 7.67], [-7.59, 1.2, 8.48], [-0.03, 1.41, 8.48], [-7.52, 3.92, 9.09], [-5.0, 3.9, 9.09], [-8.8, 2.38, 9.93], [-6.28, 0.23, 9.93], [-9.44, 0.66, 10.87], [-6.92, 1.95, 10.87], [-6.9, 4.57, 11.69], [-9.42, 3.25, 11.69], [-6.27, 2.79, 12.63], [-8.79, 5.03, 12.63], [-5.05, 1.24, 13.54], [-7.57, 1.36, 13.54], [-10.06, 3.97, 14.01], [-7.54, 3.85, 14.01], [-8.84, 2.42, 14.92], [-6.33, 0.18, 14.92], [-8.22, 0.64, 15.86], [-5.7, 1.96, 15.86], [-5.7, 4.57, 16.68], [-8.22, 3.25, 16.68], [-6.33, 2.79, 17.61], [-8.84, 5.03, 17.61], [-7.54, 1.24, 18.53], [-10.06, 1.36, 18.53], [-7.57, 3.97, 18.99], [-5.05, 3.85, 18.99], [-8.79, 2.42, 19.91], [-6.27, 0.18, 19.91], [-9.41, 0.64, 20.86], [-6.88, 1.98, 20.81], [-6.94, 4.59, 21.66], [-9.41, 3.23, 21.69], [-6.3, 2.85, 22.53], [-8.87, 4.98, 22.63], [-5.05, 1.3, 23.32], [-7.55, 1.32, 23.39], [-10.07, 3.93, 24.1], [-7.54, 3.79, 24.03], [-8.88, 2.28, 24.79], [-6.31, 0.32, 24.72], [-7.9, 0.72, 25.84], [-5.41, 1.69, 25.79], [-4.0, 5.01, 53.84], [-6.85, 2.41, 53.89], [-6.21, 5.02, 53.83], [-6.58, 5.02, 51.38], [-3.75, 2.41, 51.47], [-1.04, 5.02, 51.27], [-8.84, 2.41, 51.1], [-3.79, 5.02, 48.84], [-6.26, 2.41, 48.73], [-6.27, 5.02, 48.65], [-8.78, 5.02, 48.61], [-1.27, 2.41, 48.73], [-1.25, 5.02, 48.8], [-6.28, 5.02, 46.1], [-3.76, 2.41, 46.1], [-1.24, 5.02, 46.1], [-8.8, 2.41, 46.1], [-3.76, 5.02, 43.47], [-6.28, 2.41, 43.47], [-6.28, 5.02, 43.47], [-8.8, 5.02, 43.47], [-1.24, 2.41, 43.47], [-1.24, 5.02, 43.47], [-6.28, 5.02, 40.84], [-3.76, 2.41, 40.84], [-1.24, 5.02, 40.84], [-8.8, 2.41, 40.84], [-3.76, 5.02, 38.21], [-6.28, 2.41, 38.21], [-6.28, 5.02, 38.21], [-8.8, 5.02, 38.21], [-1.24, 2.41, 38.21], [-1.24, 5.02, 38.21], [-6.28, 5.02, 35.58], [-3.76, 2.41, 35.58], [-1.24, 5.02, 35.58], [-8.8, 2.41, 35.58], [-3.76, 5.02, 33.07], [-6.3, 2.42, 32.95], [-6.28, 5.02, 32.87], [-8.81, 5.03, 32.84], [-1.23, 2.41, 32.97], [-1.24, 5.01, 32.92], [-6.07, 5.02, 30.4], [-3.78, 2.4, 30.61], [-1.45, 4.97, 30.41], [-8.84, 2.49, 30.31], [-8.97, 0.16, 27.8], [-1.76, 2.39, 27.83], [-1.11, 4.64, 27.24]], "largest_force_eV_per_A": 0.022}, "notes_on_the_results": {"warnings": ["Sr₃BiN's bare levels, and so the dipole, are those of its partly filled plane, and may be far from a real surface's. So may the line-up, where the crystals hardly bond.", "Alone, the slab of HfO₂ has rearranged, moving an atom of O by 2.1 Å. Its bare levels are that slab's, and the work is measured against it.", "The method joins the film to the table's slab again only where under 0.5 J/m² of work is left, so this joined cell is the search's own, and may not be the lowest. A lower one would have a higher work, and could have another line-up and dipole.", "The comparison with measurements had each search's own bare slabs and joined cell, so it doesn't test a work that is found this way.", "The comparison with measurements had no search of the whole zone, and took every spin–orbit shift from r²SCAN, so it doesn't test how the edges of Sr₃BiN are found here."]}, "run_times": ["structure search with the learned potential PET-MAD and D3 (146 atoms): 341 s on 16 vCPUs (AMD EPYC).", "r²SCAN+rVV10 potentials and edges of a bulk crystal in our DFT code, 2 runs (5 to 24 atoms): 5 to 12 s each on 16 vCPUs (AMD EPYC, Intel Xeon).", "HSE06 band edges of a bulk crystal in our DFT code (24 atoms): 25 s on 60 vCPUs (AMD EPYC).", "HSE06 band edges of a bulk crystal in our DFT code (5 atoms): 6 s on 16 vCPUs (AMD EPYC).", "r²SCAN+rVV10 relaxation of a slab in our DFT code, 3 runs (50 to 146 atoms): 115 to 2,341 s each on 16 vCPUs (Intel Xeon).", "r²SCAN+rVV10 single point of a slab in our DFT code, 3 runs (50 to 146 atoms): 51 to 205 s each on 16 vCPUs (Intel Xeon).", "r²SCAN+rVV10 single point of the table's slab in our DFT code (96 atoms): 58 s on 16 vCPUs (AMD EPYC).", "HSE06 band edges of HfO₂, at listed points and over the zone, in our DFT code (24 atoms): 34 s on 16 vCPUs (AMD EPYC).", "HSE06 band edges of Sr₃BiN, at listed points and over the zone, in our DFT code (5 atoms): 8 s on 16 vCPUs (AMD EPYC).", "HSE06 band edges of Sr₃BiN over the zone, without and with spin–orbit coupling, each started from r²SCAN, in our DFT code (5 atoms): 65 s on 16 vCPUs (Intel Xeon)."]}